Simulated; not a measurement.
{"material": "amorphous Si₄₈Ta₃₁Al₁₂Ti₉ oxide", "family": "silicate, aluminate and oxynitride glasses", "design": {"Al": 12, "Mg": 0, "Sr": 0, "La": 0, "Y": 0, "Sc": 0, "Ta": 31, "Ti": 9, "nitrogen": 0}, "nominal_atomic_percent": {"Si": 15.51, "Ta": 10.02, "Al": 3.88, "Ti": 2.91, "O": 67.69}, "method": "One small cell of this glass, which a learned potential quenched from the melt. r²SCAN in the DFT code relaxed the atoms without spin, in a cell whose volume the potential had set, and HSE06 was run on the result. A gap lies between a cell's highest filled and lowest empty levels at Γ, so tail and defect states count. The formation energy is from the elements' crystals and O₂ and N₂ molecules, with no correction. The quench is many orders of magnitude faster than any real melt's, and the glass has no hydrogen or pores, so a deposited film may be denser or lighter. This composition may crystallise or unmix when it is really melted.", "check_against_measurements": "None of these values has been checked against measurements.", "atoms_in_the_cell": {"Al": 2, "O": 55, "Si": 13, "Ta": 8, "Ti": 3}, "shows_crystalline_order": false, "formation_energy_ev_per_atom": -2.964, "r2scan_gap_ev": 3.837, "hse06_gap_ev": 5.14, "relaxation": {"converged": true, "steps": 8, "energy_change_ev": -0.191, "largest_force_left_ev_per_angstrom": 0.044}, "structure_from_the_learned_potential": {"cubic_cell_side_angstrom": 10.827, "positions_angstrom": {"Al": [[0.036, 10.761, 3.896], [7.248, 5.728, 2.044]], "O": [[2.815, 2.458, 5.998], [2.132, 4.753, 1.823], [6.47, 5.931, 5.199], [5.868, 1.162, 0.717], [3.995, 7.374, 7.673], [6.263, 7.818, 9.094], [1.705, 4.748, 6.08], [7.765, 2.391, 2.229], [7.175, 9.419, 3.984], [8.772, 4.909, 2.345], [8.864, 8.867, 8.669], [9.544, 1.143, 4.194], [9.131, 10.745, 6.748], [4.254, 1.706, 9.495], [10.773, 2.542, 6.723], [2.845, 3.64, 8.297], [1.95, 2.493, 10.492], [10.316, 6.123, 5.285], [4.989, 8.247, 5.444], [9.018, 3.487, 9.335], [2.297, 7.797, 5.616], [4.332, 4.623, 6.268], [6.903, 5.895, 0.275], [2.133, 1.078, 8.145], [5.623, 8.95, 1.477], [6.848, 1.956, 9.273], [7.292, 7.208, 3.021], [3.891, 8.387, 10.113], [10.753, 2.949, 1.957], [0.211, 4.734, 10.454], [10.503, 9.052, 3.988], [3.575, 5.713, 3.801], [3.16, 7.143, 1.611], [7.893, 10.69, 1.748], [9.419, 3.602, 4.861], [4.916, 2.929, 4.299], [0.94, 0.344, 2.492], [7.949, 2.643, 7.01], [5.486, 3.631, 0.006], [4.116, 0.503, 5.105], [4.678, 5.878, 9.709], [10.579, 8.47, 6.637], [5.972, 4.838, 2.772], [5.931, 0.823, 3.26], [2.88, 10.526, 0.671], [6.75, 4.528, 8.724], [7.951, 8.297, 6.316], [8.343, 8.266, 0.71], [3.112, 9.584, 2.879], [3.362, 1.428, 2.745], [10.438, 5.035, 7.806], [1.189, 6.764, 3.343], [3.306, 9.758, 6.962], [9.06, 6.194, 9.566], [1.069, 0.201, 5.322]], "Si": [[3.639, 8.286, 6.389], [2.48, 6.102, 2.667], [9.17, 9.11, 7.067], [2.763, 2.217, 9.109], [5.582, 2.093, 10.284], [2.494, 0.143, 2.214], [5.953, 4.988, 10.1], [7.638, 3.153, 8.537], [4.667, 7.388, 9.118], [6.861, 1.062, 1.981], [9.93, 4.842, 9.306], [4.563, 1.414, 3.864], [2.961, 3.909, 6.691]], "Ta": [[0.503, 7.676, 4.952], [2.579, 0.586, 6.308], [7.999, 7.668, 9.849], [6.761, 7.829, 4.931], [9.236, 3.252, 2.979], [5.085, 4.804, 4.436], [9.328, 1.698, 6.055], [3.797, 8.857, 1.148]], "Ti": [[7.335, 9.007, 2.186], [10.753, 4.528, 6.125], [1.142, 3.685, 0.761]]}}, "structure_relaxed_by_dft": {"cubic_cell_side_angstrom": 10.827, "positions_angstrom": {"Al": [[0.085, 10.778, 3.908], [7.254, 5.709, 2.047]], "O": [[2.804, 2.432, 5.988], [2.139, 4.796, 1.772], [6.435, 5.917, 5.177], [5.872, 1.164, 0.724], [4.026, 7.314, 7.651], [6.268, 7.775, 9.092], [1.632, 4.673, 6.007], [7.772, 2.37, 2.245], [7.097, 9.393, 3.966], [8.781, 4.872, 2.366], [8.852, 8.882, 8.653], [9.629, 1.197, 4.184], [9.121, 10.744, 6.723], [4.25, 1.752, 9.508], [10.734, 2.497, 6.752], [2.794, 3.64, 8.282], [1.948, 2.514, 10.514], [10.291, 6.16, 5.267], [4.985, 8.251, 5.431], [8.998, 3.497, 9.324], [2.308, 7.79, 5.645], [4.242, 4.657, 6.229], [6.921, 5.905, 0.269], [2.155, 1.074, 8.166], [5.616, 8.988, 1.475], [6.838, 1.979, 9.283], [7.305, 7.195, 3.026], [3.908, 8.422, 10.071], [10.793, 2.962, 2.009], [0.193, 4.717, 10.472], [10.524, 9.061, 3.981], [3.585, 5.723, 3.756], [3.178, 7.167, 1.581], [7.896, 10.668, 1.759], [9.384, 3.589, 4.883], [4.972, 2.906, 4.336], [0.967, 0.348, 2.49], [7.91, 2.676, 7.015], [5.502, 3.646, 0.032], [4.133, 0.473, 5.135], [4.648, 5.878, 9.739], [10.582, 8.491, 6.619], [5.971, 4.82, 2.76], [5.926, 0.799, 3.268], [2.919, 10.567, 0.675], [6.72, 4.544, 8.732], [7.967, 8.285, 6.297], [8.304, 8.255, 0.683], [3.117, 9.564, 2.855], [3.379, 1.42, 2.778], [10.485, 5.021, 7.816], [1.221, 6.8, 3.343], [3.352, 9.737, 7.007], [9.089, 6.188, 9.552], [1.128, 0.137, 5.347]], "Si": [[3.653, 8.283, 6.408], [2.491, 6.138, 2.629], [9.181, 9.125, 7.057], [2.749, 2.231, 9.123], [5.581, 2.118, 10.305], [2.52, 0.14, 2.227], [5.944, 5.003, 10.116], [7.609, 3.178, 8.536], [4.662, 7.376, 9.117], [6.862, 1.046, 1.994], [9.927, 4.826, 9.301], [4.568, 1.405, 3.901], [2.916, 3.885, 6.669]], "Ta": [[0.532, 7.699, 4.949], [2.613, 0.562, 6.344], [8.006, 7.66, 9.826], [6.751, 7.814, 4.943], [9.251, 3.222, 2.992], [5.069, 4.79, 4.419], [9.302, 1.721, 6.058], [3.79, 8.888, 1.115]], "Ti": [[7.291, 8.994, 2.182], [10.694, 4.575, 6.103], [1.138, 3.7, 0.779]]}}, "run_times": ["a learned potential's quench at 7 K/ps in LAMMPS, 4 melts to a run, 4 runs (399 to 403 atoms): 2,616 to 2,755 s each on 4 vCPUs (Intel Xeon).", "a learned potential's quench of 6 small cells in LAMMPS (80 atoms): 174 s on 4 vCPUs (AMD EPYC).", "r²SCAN relaxation, 6 runs (80 to 84 atoms): 32 to 125 s each on 16 vCPUs (AMD EPYC, Intel Xeon).", "r²SCAN single point, 6 runs (80 to 84 atoms): 7 to 18 s each on 16 vCPUs (AMD EPYC, Intel Xeon).", "HSE06 single point, 6 runs (80 to 84 atoms): 19 to 54 s each on 16 vCPUs (AMD EPYC, Intel Xeon)."]}